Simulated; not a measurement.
{"series": "Adsorption of single atoms on 4H-SiC(000-1), with one H on each top C atom", "what_changes": "the element", "about": "These values are gathered from the members' own records, and the series may have further members that aren't given here. A pair of members is compared in the methods that have both. The methods disagree on it if two put it in opposite orders, each by more than any stated margin, and it's otherwise too close to tell if one is within that margin. Signs are counted likewise. A percentage is null where the mean size is within the margin. Agreement between methods doesn't show that they're right.", "quantities": [{"quantity": "adsorption energy, in eV", "methods_and_checks": ["Plane-wave PAW DFT, with one adsorbate in a periodic slab's cell. A learned potential proposed the poses, r²SCAN+rVV10 relaxed the best, and the other functionals took its lowest structure, which they relaxed again on metals and left as it was elsewhere, so another form may be lower in them. Each value is for the lowest structure found in which the adsorbate stays whole, counted from the clean slab and the free adsorbate, and is negative for binding. A member that reacted in every start, or in effect in its lowest structure, is missing. Reactions weren't searched for and no barrier was calculated, so a member with no remark on a lower product may be only metastable too. Members can also differ in their cell, as each one's coverage shows, and unlike surfaces in their slab's thickness and in how fully they're ended."], "members": [{"member": "H", "note": "1.0 per nm²; no bond to the surface; its class is unchecked against measurements", "r²SCAN+rVV10": -0.08, "rev-vdW-DF2": -0.09, "RPBE-D3": -0.06, "HSE06-D3": -0.03, "ωB97M-V": 0.03}, {"member": "N", "note": "1.0 per nm²; N bonded to the surface's Si at 1.74 Å, with 2 Si–C bonds of the slab opened; its class is unchecked against measurements", "r²SCAN+rVV10": -2.15, "rev-vdW-DF2": -2.37, "RPBE-D3": -2.08, "HSE06-D3": -2.23, "ωB97M-V": -2.06}, {"member": "O", "note": "1.0 per nm²; O bonded to the surface's Si at 1.65 Å, with 1 Si–C bond of the slab opened; the search also met a lower product of a reaction, at -3.88 eV in r²SCAN+rVV10; its class is unchecked against measurements", "r²SCAN+rVV10": -3.45, "rev-vdW-DF2": -3.68, "RPBE-D3": -3.19, "HSE06-D3": -3.36, "ωB97M-V": -3.41}, {"member": "F", "note": "1.0 per nm²; F bonded to the surface's Si at 1.64 Å, with 1 Si–C bond of the slab opened; its class is unchecked against measurements", "r²SCAN+rVV10": -2.95, "rev-vdW-DF2": -2.99, "RPBE-D3": -2.8, "HSE06-D3": -2.56, "ωB97M-V": -2.65}, {"member": "Cl", "note": "1.0 per nm²; no bond to the surface; on a denser k-mesh than usual; this state may have a partly filled band, so its energy may depend more than usual on the coverage; its class is unchecked against measurements; its own record has a doubt", "r²SCAN+rVV10": -1.06, "rev-vdW-DF2": -1.26, "RPBE-D3": -1.24}], "agreement": {"margin": 0.05, "all methods": {"on_each_member's_sign": {"agree": 4, "disagree": 0, "too_close_to_tell": 1}, "on_each_pair's_order": {"agree": 10, "disagree": 0}}, "rev-vdW-DF2 against r²SCAN+rVV10": {"on_each_member's_sign": {"agree": 5, "disagree": 0}, "on_each_pair's_order": {"agree": 10, "disagree": 0}, "mean_difference": -0.14, "mean_absolute_difference_as_percent_of_the_mean_size": 7.2, "mean_absolute_difference_in_changes_between_members_as_percent_of_their_mean_size": 7.2}, "RPBE-D3 against r²SCAN+rVV10": {"on_each_member's_sign": {"agree": 5, "disagree": 0}, "on_each_pair's_order": {"agree": 10, "disagree": 0}, "mean_difference": 0.064, "mean_absolute_difference_as_percent_of_the_mean_size": 7.0, "mean_absolute_difference_in_changes_between_members_as_percent_of_their_mean_size": 11.7}, "HSE06-D3 against r²SCAN+rVV10": {"on_each_member's_sign": {"agree": 3, "disagree": 0, "too_close_to_tell": 1}, "on_each_pair's_order": {"agree": 6, "disagree": 0}, "mean_difference": 0.113, "mean_absolute_difference_as_percent_of_the_mean_size": 7.1, "mean_absolute_difference_in_changes_between_members_as_percent_of_their_mean_size": 13.3}, "ωB97M-V against r²SCAN+rVV10": {"on_each_member's_sign": {"agree": 3, "disagree": 0, "too_close_to_tell": 1}, "on_each_pair's_order": {"agree": 6, "disagree": 0}, "mean_difference": 0.135, "mean_absolute_difference_as_percent_of_the_mean_size": 6.3, "mean_absolute_difference_in_changes_between_members_as_percent_of_their_mean_size": 7.3}}}]}